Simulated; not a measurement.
{"formula": "LiLu2OsO6", "space_group": "P2_1/c", "property": "magnetic ordering temperature, exchange couplings and magnons", "method": {"name": "r²SCAN fit to collinear orders' energies, with a classical Monte Carlo", "program": "The DFT code and UppASD 6.0.2", "known_error": "On insulators in our tests, it came within a quarter of the measured ordering temperature for 8 of 17, and was mostly too high."}, "notes": ["These values belong to the calculated collinear order, which may well not be the real one, and another order would have others.", "The couplings are from the energies of collinear orders, with the relaxed crystal held. 18 runs were made, in cells of up to 40 atoms. The k-meshes have 24 to 48 points.", "The model leaves out anisotropy, which can hold a collinear order against a small gain.", "The Curie–Weiss temperature is much rougher than an ordering temperature, and can have the wrong sign where couplings compete.", "A coupling's neighbours are the number of such pairs that an atom of its first site has, on average.", "With the same couplings, quantum spins S would have mean-field and Curie–Weiss temperatures (S + 1)/S times as large as these classical ones.", "The values leave out spin–orbit coupling.", "The remaining notes are on the crystal's structure and ground state.", "With spin–orbit coupling a gap in r²SCAN is usually too narrow, so it needn't be nearer the real one than the gap without.", "The magnetic orders were compared without spin–orbit coupling, which is strong on Os, and can change which is lowest.", "r²SCAN can choose the wrong magnetic order, or give one to a crystal that really has none."], "caution": "Some of these results are doubtful; see the notes after them.", "values": {"neel_temperature_K": null, "mean_field_temperature_K": null, "curie_weiss_temperature_K": -129, "model_keeps_the_order": false, "magnon_bandwidth_meV": null, "mean_spins_with_what_they_induce_μB": {"Os": 3.0}, "chief_couplings": [{"pair": "Os–Os", "distance_Å": 5.2, "neighbours": 2, "spins": "opposed", "J_meV": -1.33}, {"pair": "Os–Os", "distance_Å": 5.33, "neighbours": 4, "spins": "half opposed", "J_meV": -2.69}, {"pair": "Os–Os", "distance_Å": 5.44, "neighbours": 4, "spins": "half opposed", "J_meV": -2.59}, {"pair": "Os–Os", "distance_Å": 5.58, "neighbours": 2, "spins": "opposed", "J_meV": -4.3}, {"pair": "Os–Os", "distance_Å": 7.61, "neighbours": 2, "spins": "parallel", "J_meV": -0.15}, {"pair": "Os–Os", "distance_Å": 7.63, "neighbours": 2, "spins": "parallel", "J_meV": -0.22}, {"pair": "Os–Os", "distance_Å": 9.09, "neighbours": 2, "spins": "opposed", "J_meV": -0.09}]}, "structure": {"cell": {"a": 5.198, "b": 5.581, "c": 9.09, "beta": 123.21}, "sites": [["Li", "2a", 0, 0, 0], ["Lu", "4e", 0.2177, 0.0773, 0.7449], ["Os", "2d", 0.5, 0, 0.5], ["O", "4e", 0.135, 0.1845, 0.4416], ["O", "4e", 0.252, 0.7047, 0.4275], ["O", "4e", 0.3919, 0.0535, 0.2591]], "relaxed_in": "r²SCAN", "starting_structure": "a guess, made by putting other elements into another crystal's structure, and relaxing or resizing it with learned potentials"}, "ground_state": {"method": "r²SCAN", "program": "dft", "energy_above_hull_meV_per_atom": 0, "magnetic_order": "antiferromagnetic"}, "notes_on_the_results": {"notes": ["They are fitted to E = −Σ J e·e over pairs of unit vectors, so a positive J favours parallel spins. There are 7 couplings, out to 9.1 Å, which take in those of longer bonds. The fit has no separate term for 2 bonds within that reach, the shortest at 7.63 Å, so their couplings are either missing or taken in by others. The fit misses the energies by 0.09 meV per spin, where those energies span 22 meV per spin.", "All of one atom's couplings add up to: Os +10.7 meV. In such a sum each counts as positive where it favours this order. In the model, parallel spins lie 22 meV per spin above this order, with the structure held.", "Cooled in UppASD, the model ends in a spiral or canted state, 0.68 meV per spin below this order. That gain is 11.3% of the cooled state's energy. In that state the Os–Os pairs at 5.33 Å that are parallel in this order have a mean cosine of −0.59, and the Os–Os pairs at 5.44 Å that are parallel in this order have a mean cosine of −0.59.", "In a classical Monte Carlo (UppASD) the cooled state orders at 18 K, against 47 K in mean field. Since that state isn't the collinear order that was calculated, neither of its temperatures is given as a value.", "The remaining notes are on the crystal's structure and ground state.", "The ground state's band edges weren't searched for again with spin–orbit coupling, so its gap with that may be too wide.", "Without a U, the gap in r²SCAN of a compound with moments on an open d shell can be several times too narrow."]}, "run_times": {"this_property": ["r²SCAN single point, 17 runs (spin-polarised): from 7 s to 45 s (both of those: 40 atoms, 24 k-points) on 16 vCPUs, summing to 6.5 min.", "r²SCAN single point (20 atoms, 48 k-points, spin-polarised): 24 s on 4 vCPUs (Intel Xeon).", "UppASD, classical Heisenberg Monte Carlo temperature scan with the model's ground state (4 spins and 36 couplings per cell, supercells of some thousands of spins): 24 s on 16 vCPUs (AMD EPYC).", "Together these used 1.9 vCPU-hours."]}}